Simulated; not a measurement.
{"series": "Ideal strengths of AlB2-type HfB2", "what_changes": "the load", "about": "These values are gathered from the members' own records, and the series may have further members that aren't given here. A pair of members is compared in the methods that have both. The methods disagree on it if two put it in opposite orders, each by more than any stated margin, and it's otherwise too close to tell if one is within that margin. Signs are counted likewise. A percentage is null where the mean size is within the margin. Agreement between methods doesn't show that they're right.", "quantities": [{"quantity": "the peak stress, in GPa", "methods_and_checks": [{"for": ["tension along [0 0 0 1]", "tension along [1 0 -1 0]", "tension along [2 -1 -1 0]"], "about": "The ideal strength is the first peak of the true stress against the engineering strain, along a path that keeps the cell's periodicity and the symmetry that the load leaves. It is an upper bound for a crystal with no defects, and real ones usually fail far below it. Each functional followed its own path in VASP 6.6.1 (a patched build). On the cases calculated so far, the main method missed its check against published measurements, most of them taken from abstracts or at second hand: the limit in tension should be at least the strength of the best whiskers, nanowires and sheets, and was 2.4 times that at the median of 31 axes. But it was over 10% below in 5, mostly fcc metals along [1 1 0], whose measurements are themselves doubtful. Over all, the order was right in 84% of the pairs whose measurements differ by over 30%."}, {"for": ["shear on (0 0 0 1) along [1 -1 0 0]", "shear on (0 0 0 1) along [2 -1 -1 0]", "shear on (1 0 -1 0) along [-1 2 -1 0]"], "about": "The ideal strength is the first peak of the true stress against the engineering strain, along a path that keeps the cell's periodicity and the symmetry that the load leaves. It is an upper bound for a crystal with no defects, and real ones usually fail far below it. Each functional followed its own path in VASP 6.6.1 (a patched build). On the cases calculated so far, the main method missed its check against published measurements, most of them taken from abstracts or at second hand: a crystal's lowest limit in shear differed from the stress at an indenter's first pop-in by 38% (1.9 GPa) at the median of 22 crystals, and was the higher in 12, and the order was right in 83% of the pairs whose measurements differ by over 30%."}], "members": [{"member": "tension along [0 0 0 1]", "r2SCAN": 58.8, "PBEsol": 60.4, "RPBE": 53.1}, {"member": "tension along [1 0 -1 0]", "r2SCAN": 35.4, "PBEsol": 38.0, "RPBE": 32.7}, {"member": "tension along [2 -1 -1 0]", "note": "In r²SCAN the path becomes unstable at very roughly 10.9% strain and 45.5 GPa, which is 72% of its highest stress, by a long elastic wave that runs along about (0, -1, 0) in x, y and z and moves the atoms along (0, 0, 1). The tests place it only between 43.2 and 49.8 GPa. Beyond that the crystal would leave this path. It may fail there, or turn into a less symmetric form that carries more, which wasn't followed.", "r2SCAN": 63.1, "PBEsol": 65.1, "RPBE": 57.5}, {"member": "shear on (0 0 0 1) along [1 -1 0 0]", "note": "In r²SCAN the path becomes unstable at about 24.1% strain and 43.4 GPa, which is 99% of its highest stress, by a soft phonon at Γ. Beyond that the crystal would leave this path. It may fail there, or turn into a less symmetric form that carries more, which wasn't followed.", "r2SCAN": 44.0, "PBEsol": 44.8, "RPBE": 39.8}, {"member": "shear on (0 0 0 1) along [2 -1 -1 0]", "r2SCAN": 44.3, "PBEsol": 45.1, "RPBE": 40.0}, {"member": "shear on (1 0 -1 0) along [-1 2 -1 0]", "r2SCAN": 41.6, "PBEsol": 45.2, "RPBE": 38.4}], "agreement": {"margin": 0.2, "all methods": {"on_each_member's_sign": {"agree": 6, "disagree": 0}, "on_each_pair's_order": {"agree": 12, "disagree": 1, "too_close_to_tell": 2}}, "PBEsol against r2SCAN": {"on_each_member's_sign": {"agree": 6, "disagree": 0}, "on_each_pair's_order": {"agree": 13, "disagree": 1, "too_close_to_tell": 1}, "mean_difference": 1.9, "mean_absolute_difference_as_percent_of_the_mean_size": 4.0, "mean_absolute_difference_in_changes_between_members_as_percent_of_their_mean_size": 10.4}, "RPBE against r2SCAN": {"on_each_member's_sign": {"agree": 6, "disagree": 0}, "on_each_pair's_order": {"agree": 14, "disagree": 0, "too_close_to_tell": 1}, "mean_difference": -4.28, "mean_absolute_difference_as_percent_of_the_mean_size": 8.9, "mean_absolute_difference_in_changes_between_members_as_percent_of_their_mean_size": 11.7}}}, {"quantity": "the strain at the peak, in per cent", "methods_and_checks": [{"for": ["tension along [0 0 0 1]", "tension along [1 0 -1 0]", "tension along [2 -1 -1 0]"], "about": "The ideal strength is the first peak of the true stress against the engineering strain, along a path that keeps the cell's periodicity and the symmetry that the load leaves. It is an upper bound for a crystal with no defects, and real ones usually fail far below it. Each functional followed its own path in VASP 6.6.1 (a patched build). On the cases calculated so far, the main method missed its check against published measurements, most of them taken from abstracts or at second hand: the limit in tension should be at least the strength of the best whiskers, nanowires and sheets, and was 2.4 times that at the median of 31 axes. But it was over 10% below in 5, mostly fcc metals along [1 1 0], whose measurements are themselves doubtful. Over all, the order was right in 84% of the pairs whose measurements differ by over 30%."}, {"for": ["shear on (0 0 0 1) along [1 -1 0 0]", "shear on (0 0 0 1) along [2 -1 -1 0]", "shear on (1 0 -1 0) along [-1 2 -1 0]"], "about": "The ideal strength is the first peak of the true stress against the engineering strain, along a path that keeps the cell's periodicity and the symmetry that the load leaves. It is an upper bound for a crystal with no defects, and real ones usually fail far below it. Each functional followed its own path in VASP 6.6.1 (a patched build). On the cases calculated so far, the main method missed its check against published measurements, most of them taken from abstracts or at second hand: a crystal's lowest limit in shear differed from the stress at an indenter's first pop-in by 38% (1.9 GPa) at the median of 22 crystals, and was the higher in 12, and the order was right in 83% of the pairs whose measurements differ by over 30%."}], "members": [{"member": "tension along [0 0 0 1]", "r2SCAN": 32.5, "PBEsol": 32.5, "RPBE": 32.5}, {"member": "tension along [1 0 -1 0]", "r2SCAN": 11.3, "PBEsol": 12.5, "RPBE": 11.2}, {"member": "tension along [2 -1 -1 0]", "note": "In r²SCAN the path becomes unstable at very roughly 10.9% strain and 45.5 GPa, which is 72% of its highest stress, by a long elastic wave that runs along about (0, -1, 0) in x, y and z and moves the atoms along (0, 0, 1). The tests place it only between 43.2 and 49.8 GPa. Beyond that the crystal would leave this path. It may fail there, or turn into a less symmetric form that carries more, which wasn't followed.", "r2SCAN": 25.0, "PBEsol": 27.5, "RPBE": 25.0}, {"member": "shear on (0 0 0 1) along [1 -1 0 0]", "note": "In r²SCAN the path becomes unstable at about 24.1% strain and 43.4 GPa, which is 99% of its highest stress, by a soft phonon at Γ. Beyond that the crystal would leave this path. It may fail there, or turn into a less symmetric form that carries more, which wasn't followed.", "r2SCAN": 28.0, "PBEsol": 28.0, "RPBE": 26.2}, {"member": "shear on (0 0 0 1) along [2 -1 -1 0]", "r2SCAN": 28.0, "PBEsol": 28.0, "RPBE": 28.0}, {"member": "shear on (1 0 -1 0) along [-1 2 -1 0]", "r2SCAN": 21.0, "PBEsol": 22.8, "RPBE": 19.9}], "agreement": {"margin": 2.0, "all methods": {"on_each_member's_sign": {"agree": 6, "disagree": 0}, "on_each_pair's_order": {"agree": 12, "disagree": 0, "too_close_to_tell": 3}}, "PBEsol against r2SCAN": {"on_each_member's_sign": {"agree": 6, "disagree": 0}, "on_each_pair's_order": {"agree": 12, "disagree": 0, "too_close_to_tell": 3}, "mean_difference": 0.917, "mean_absolute_difference_as_percent_of_the_mean_size": 3.8, "mean_absolute_difference_in_changes_between_members_as_percent_of_their_mean_size": 14.7}, "RPBE against r2SCAN": {"on_each_member's_sign": {"agree": 6, "disagree": 0}, "on_each_pair's_order": {"agree": 13, "disagree": 0, "too_close_to_tell": 2}, "mean_difference": -0.5, "mean_absolute_difference_as_percent_of_the_mean_size": 2.1, "mean_absolute_difference_in_changes_between_members_as_percent_of_their_mean_size": 9.5}}}]}